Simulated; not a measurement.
{"formula": "Ba5Sb9", "space_group": "Fdd2", "property": "Bader charges", "method": {"name": "r²SCAN+rVV10, with Bader's analysis of the density", "program": "our DFT code", "known_error": "In our tests on over 100 crystals, our DFT code's and VASP's mean charges of an element differed by 0.01 e in the median, and by about 0.3 e at most, in perchlorates, where our DFT code's match a calculation with all the electrons."}, "notes": ["Sites are numbered by element in the order of the structure's list, and are given only where an element's atoms differ by 0.05 e or more.", "A Bader charge is not an oxidation state: in a salt it's usually smaller, and in an alloy it also counts how the atoms share the space.", "Our own script averages the atoms' charges, and gives any maximum of the density on a bond between two like atoms of a non-metal or metalloid to those atoms.", "Electrons between the atoms, as in an electride, count as an atom's unless the density has a maximum there.", "The values leave out spin–orbit coupling."], "values": {"mean_charges_e": {"Ba": 1.31, "Sb": -0.73}, "charges_of_unlike_sites_e": {"Ba1": 1.32, "Ba2": 1.28, "Ba3": 1.34, "Sb1": -0.65, "Sb2": -0.7, "Sb3": -1.08, "Sb4": -0.66, "Sb5": -0.5}, "mean_basin_volumes_Å3": {"Ba": 30.1, "Sb": 41.8}}, "structure": {"cell": {"a": 17.727, "b": 20.934, "c": 11.362}, "sites": [["Ba", "8a", 0, 0, 0], ["Ba", "16b", 0.0151, 0.1066, 0.3686], ["Ba", "16b", 0.0244, 0.1941, 0.7832], ["Sb", "8a", 0, 0, 0.5963], ["Sb", "16b", 0.043, 0.3379, 0.6045], ["Sb", "16b", 0.1121, 0.2352, 0.4877], ["Sb", "16b", 0.1182, 0.0438, 0.7404], ["Sb", "16b", 0.1131, 0.1672, 0.0677]], "relaxed_in": "r²SCAN+rVV10", "starting_structure": "a guess, made by putting other elements into another crystal's structure, and relaxing or resizing it with learned potentials"}, "ground_state": {"method": "r²SCAN+rVV10", "program": "our DFT code", "energy_above_hull_meV_per_atom": 76, "magnetic_order": "none"}, "run_times": {"this_property": ["Our DFT code, r²SCAN+rVV10 single point with Bader charges (28 atoms, 96 k-points): 2.2 min on 16 vCPUs (Intel Xeon)."]}}